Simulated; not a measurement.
{"material": "Fm-3m Al(100) on Fdd2 Sr₃P₄(110)", "family": "metals on semiconductors and insulators", "design": {"substrate": "Sr3P4", "film": "Al", "fit": 1}, "method": "One abrupt interface between two stoichiometric slabs in vacuum, at 0 K, with the film strained to the substrate. Indices are on the axes of each space group's standard setting. Each crystal was relaxed beforehand in r²SCAN+rVV10 in VASP. The learned potential PET-MAD ranked its faces and endings, and with D3 chose the arrangement, and but for magnetic metals and some other magnets set the film's thinning and inner displacements and each slab's far face, which DFT holds as they are. r²SCAN+rVV10 in our DFT code (PAW, 480 eV, dipole correction) relaxed up to 6 Å on each side of the interface, and the same atoms of each slab alone, for up to three pairs of endings. The values are those of the pair with the highest work of separation less the cost of its two cuts, which is the potential's less what the bare slabs gain in DFT. Band edges are those of the unstrained bulk crystals in HSE06, plus any spin–orbit shift from r²SCAN in VASP, lined up by the atoms' potentials in each slab's middle, and followed to the interface along any field there.", "check_against_measurements": {"summary": "The barriers were compared with published measurements on 249 pairs, whatever face was measured and with a pair's two barriers related by its measured gap, and were 0.45 eV off for electrons and 0.53 for holes (root mean square), with the largest misses on wide gaps. Their differences between two substrates under one metal beat predicting none, though for electrons only narrowly without the gaps of over 5 eV, but those between two metals on one substrate didn't: they were 0.44 eV off against 0.38, though 70% of those measured at 0.2 eV or more had the right sign. The works were compared with those of 62 pairs, mostly from liquid drops on ceramics or glass and then raised by 28% (the median by which the solid metals' calculated surface energies exceed their liquids' measured surface tensions), and were 0.76 J/m² too high on average, most of all on nitrides, SiC and diamond, and their differences were worse than predicting none (1.04 against 0.54 J/m²). The dipole is unchecked. Where two metals' barriers were calculated to differ by 0.65 eV or more, the measured difference was typically a third of that, so a ranking of metals is the calculation's, and may not hold in real contacts. The 25 electron barriers that were calculated at 0.6 eV or less, with 1.5 eV or more for holes, were 0.5 eV too low on average. About a fifth of the library was added after this comparison: most of its magnets, ordered alloys and semimetals, every crystal of over 24 atoms, and those with Pr, Nd or a noble gas. Eleven electron barriers with those metals, seven of them Cr's, were then 0.77 eV off, or 0.43 without Cr on BN, which was 2.2 eV too low. Three more were stopped unfinished.", "properties": {"electron barrier": {"bar": "missed, with an error in a change of substrate of 0.63 eV, against a bar of 0.40 and 1.31 for predicting no change", "least_change_taken_as_resolved": "0.65 eV"}, "hole barrier": {"bar": "missed, with an error in a change of substrate of 0.80 eV, against a bar of 0.40 and 1.71 for predicting no change", "least_change_taken_as_resolved": "0.8 eV"}}, "failed": {"a barrier's change between two metals on one substrate": "an error of 0.44 eV, against a bar of 0.40 and 0.38 for predicting no change", "work of separation": "an error in a change of 1.04 J/m², against a bar of 0.45 and 0.54 for predicting no change"}}, "warnings": ["Nothing tests how far the two crystals would react in time, or whether this interface could be grown. Other faces, endings or oxygen contents can give very different values."], "caution": "Some of these results are doubtful; see the notes after them.", "substrate": {"formula": "Sr3P4", "space_group": "Fdd2", "lattice_lengths_A": [14.271, 17.356, 5.837], "face": "(110)", "cells_in_the_ending": 1, "outer_planes_before_relaxing": "P, Sr₂ at 0.7 Å, P₃ at 1.7 Å, Sr₂ at 2.6 Å", "on_the_relaxed_bare_face": "each element's outermost atom lies at a depth of 0.0 Å for P and 0.7 Å for Sr", "hse06_gap_eV": 1.5, "r2scan_rvv10_gap_without_spin_orbit_coupling_eV": 1.08, "spin_orbit_coupling_included": true, "bare_ionisation_energy_eV": 3.95, "bare_electron_affinity_eV": 2.45}, "film": {"formula": "Al", "space_group": "Fm-3m", "lattice_lengths_A": [3.978, 3.978, 3.978], "face": "(100)", "cells_in_the_ending": 1, "outer_planes_before_relaxing": "Al, Al at 2.0 Å", "note": "The lattice lengths are the unstrained crystal's, and the bare levels the strained film's.", "bare_work_function_eV": 4.38}, "fit": "8 cells of Al(100) on 1 of Sr₃P₄(110), with [011] along [001], in 65.6 Å² and 104 atoms; the film is strained by +3.8% and −0.1% in the plane and −1.8% along its normal", "values": {"electron_barrier_eV": 0.63, "hole_barrier_eV": 0.87, "work_of_separation_J_per_m2": 0.96, "shortest_distance_across_A": 2.45, "interface_dipole_eV": 1.3}, "standard_errors": {}, "definitions": {"electron_barrier_eV": "The substrate's conduction edge less the Fermi level.", "hole_barrier_eV": "The Fermi level less the substrate's valence edge.", "work_of_separation_J_per_m2": "The energy to part the interface into two relaxed slabs, with the film still strained.", "shortest_distance_across_A": "The shortest distance between an atom of the substrate and one of the film.", "interface_dipole_eV": "How far joining raises the film's levels against the substrate's, from where a common vacuum level puts them."}, "search": ["the learned potential PET-MAD, with D3's dispersion, relaxed 32 placings, and has a work of separation of 1.10 J/m² for this one", "Sr₃P₄ ends, before relaxing and in one cell of its face, in P, Sr₂ at 0.7 Å, P₃ at 1.7 Å, Sr₂ at 2.6 Å"], "other_endings": [], "bonding": "shortest distance across 2.45 Å (Al–P, the film's atom first); contacts within 1.17 times their covalent radii and 0.7 Å of both atoms' shortest: Al–P 7.6 per nm² at 2.45–2.59 Å, Al–Sr 3.0 per nm² at 3.34–3.37 Å", "structure": {"cell_A": [[5.837, 0.0, 0.0], [0.0, 11.235, 0.0], [0.0, 0.0, 48.0]], "symbols": "P Sr Sr P P P Sr Sr P P P Sr Sr P P Sr Sr P P P Sr Sr P P P Sr Sr P P Sr Sr P P P Sr Sr P P P Sr Sr P P Sr Sr P P P Sr Sr P P P Sr Sr P Al Al Al Al Al Al Al Al Al Al Al Al Al Al Al Al Al Al Al Al Al Al Al Al Al Al Al Al Al Al Al Al Al Al Al Al Al Al Al Al Al Al Al Al Al Al Al Al", "substrate_atoms": 56, "positions_from_the_learned_potential_A": [[1.22, 2.71, 7.22], [1.42, 5.53, 8.03], [0.05, 0.09, 7.99], [5.67, 3.04, 8.89], [2.83, 10.35, 8.8], [1.48, 8.57, 8.77], [2.85, 2.29, 9.72], [4.36, 8.09, 9.97], [1.45, 7.2, 10.62], [2.93, 5.51, 10.58], [5.81, 1.63, 10.72], [0.01, 4.58, 11.61], [1.48, 10.21, 11.63], [1.43, 1.93, 12.4], [4.32, 9.47, 12.68], [4.39, 1.21, 13.39], [2.93, 6.79, 13.44], [2.91, 9.78, 14.37], [5.78, 5.91, 14.38], [4.37, 4.19, 14.4], [5.82, 9.06, 15.27], [1.44, 3.45, 15.27], [4.37, 2.7, 16.15], [5.78, 0.98, 16.17], [2.91, 8.35, 16.18], [2.93, 0.11, 17.1], [4.39, 5.68, 17.15], [4.32, 8.66, 17.87], [1.4, 4.93, 18.19], [1.47, 7.91, 18.91], [0.01, 2.26, 18.96], [5.83, 5.25, 19.88], [2.86, 1.38, 19.89], [1.45, 10.9, 19.91], [2.9, 4.53, 20.79], [4.36, 10.15, 20.79], [1.45, 9.4, 21.66], [2.86, 7.68, 21.68], [5.83, 3.82, 21.69], [0.01, 6.81, 22.62], [1.47, 1.15, 22.67], [1.41, 4.14, 23.39], [4.39, 0.39, 23.67], [4.38, 3.38, 24.4], [2.92, 9.02, 24.44], [2.9, 0.77, 25.29], [0.0, 8.06, 25.46], [4.37, 6.37, 25.39], [5.75, 0.01, 26.4], [1.43, 5.56, 26.22], [4.3, 5.0, 27.19], [5.73, 3.28, 27.49], [2.82, 10.61, 27.01], [2.88, 2.27, 28.02], [4.38, 8.06, 28.07], [5.33, 10.74, 29.53], [5.19, 5.16, 40.78], [3.73, 6.57, 38.78], [5.19, 5.17, 36.8], [3.75, 6.54, 34.77], [5.21, 5.14, 32.74], [3.65, 6.6, 30.97], [5.19, 2.36, 40.78], [3.73, 3.76, 38.78], [5.19, 2.36, 36.8], [3.75, 3.77, 34.81], [5.26, 2.37, 32.76], [3.52, 3.75, 30.94], [5.19, 10.78, 40.78], [3.73, 0.95, 38.78], [5.19, 10.79, 36.8], [3.74, 0.96, 34.78], [5.26, 10.78, 32.87], [3.78, 0.95, 30.96], [5.19, 7.97, 40.78], [3.73, 9.38, 38.78], [5.19, 7.98, 36.8], [3.73, 9.38, 34.79], [5.26, 7.97, 32.81], [3.75, 9.39, 31.0], [2.27, 5.16, 40.78], [0.81, 6.57, 38.78], [2.27, 5.17, 36.8], [0.79, 6.56, 34.84], [2.17, 5.17, 32.84], [0.8, 6.39, 30.69], [2.27, 2.36, 40.78], [0.81, 3.76, 38.78], [2.27, 2.36, 36.8], [0.79, 3.77, 34.82], [2.25, 2.4, 32.93], [0.27, 3.7, 29.94], [2.27, 10.78, 40.78], [0.81, 0.95, 38.78], [2.27, 10.79, 36.8], [0.79, 0.96, 34.85], [2.23, 10.79, 32.82], [0.99, 1.1, 30.76], [2.27, 7.97, 40.78], [0.81, 9.38, 38.78], [2.27, 7.98, 36.8], [0.81, 9.38, 34.85], [2.23, 7.93, 32.93], [0.99, 9.22, 30.77]], "relaxed_positions_A": [[1.22, 2.71, 7.22], [1.42, 5.53, 8.03], [0.05, 0.09, 7.99], [5.67, 3.04, 8.89], [2.83, 10.35, 8.8], [1.48, 8.57, 8.77], [2.85, 2.29, 9.72], [4.36, 8.09, 9.97], [1.45, 7.2, 10.62], [2.93, 5.51, 10.58], [5.81, 1.63, 10.72], [0.01, 4.58, 11.61], [1.48, 10.21, 11.63], [1.43, 1.93, 12.4], [4.32, 9.47, 12.68], [4.39, 1.21, 13.39], [2.93, 6.79, 13.44], [2.91, 9.78, 14.37], [5.78, 5.91, 14.38], [4.37, 4.19, 14.4], [5.82, 9.06, 15.27], [1.44, 3.45, 15.27], [4.37, 2.7, 16.15], [5.78, 0.98, 16.17], [2.91, 8.35, 16.18], [2.93, 0.11, 17.1], [4.39, 5.68, 17.15], [4.32, 8.66, 17.87], [1.4, 4.93, 18.19], [1.47, 7.91, 18.91], [0.01, 2.26, 18.96], [5.83, 5.25, 19.88], [2.86, 1.38, 19.89], [1.45, 10.9, 19.91], [2.9, 4.53, 20.79], [4.36, 10.15, 20.79], [1.45, 9.4, 21.66], [2.86, 7.68, 21.68], [5.83, 3.82, 21.69], [0.01, 6.81, 22.62], [1.47, 1.15, 22.67], [1.41, 4.14, 23.39], [4.36, 0.42, 23.66], [4.38, 3.37, 24.41], [2.92, 9.02, 24.44], [2.87, 0.78, 25.3], [-0.01, 8.05, 25.46], [4.35, 6.36, 25.37], [5.75, -0.03, 26.38], [1.41, 5.56, 26.22], [4.3, 5.01, 27.18], [5.73, 3.25, 27.43], [2.82, 10.62, 27.04], [2.87, 2.27, 28.01], [4.33, 8.08, 28.05], [5.36, 10.68, 29.53], [5.18, 5.15, 40.91], [3.72, 6.55, 38.9], [5.18, 5.15, 36.92], [3.76, 6.53, 34.88], [5.2, 5.11, 32.77], [3.65, 6.58, 30.96], [5.18, 2.34, 40.91], [3.72, 3.74, 38.9], [5.18, 2.34, 36.92], [3.74, 3.74, 34.9], [5.28, 2.35, 32.77], [3.55, 3.72, 30.98], [5.18, 10.76, 40.91], [3.72, 0.93, 38.9], [5.18, 10.77, 36.92], [3.74, 0.95, 34.89], [5.25, 10.77, 32.9], [3.79, 0.92, 30.96], [5.18, 7.96, 40.91], [3.72, 9.36, 38.9], [5.18, 7.96, 36.92], [3.74, 9.36, 34.89], [5.24, 7.95, 32.83], [3.75, 9.37, 31.02], [2.26, 5.15, 40.91], [0.8, 6.55, 38.9], [2.26, 5.15, 36.92], [0.8, 6.55, 34.92], [2.19, 5.15, 32.85], [0.75, 6.35, 30.68], [2.26, 2.34, 40.91], [0.8, 3.74, 38.9], [2.26, 2.34, 36.92], [0.78, 3.75, 34.9], [2.28, 2.36, 32.95], [0.2, 3.64, 29.88], [2.26, 10.76, 40.91], [0.8, 0.93, 38.9], [2.26, 10.77, 36.92], [0.79, 0.94, 34.94], [2.25, 10.79, 32.85], [1.0, 1.08, 30.76], [2.26, 7.96, 40.91], [0.8, 9.36, 38.9], [2.26, 7.96, 36.92], [0.8, 9.37, 34.94], [2.26, 7.93, 32.95], [1.0, 9.2, 30.81]], "largest_force_eV_per_A": 0.03}, "notes_on_the_results": {"known_limit": "Against measurements of liquid metals on crystals with a gap, this method's works of separation did worse than predicting no change. They are those of ideal, clean faces, and can be many times the measured ones, above all on diamond, SiC and nitrides. Our DFT code often warns that a k-mesh, which is shifted off Γ, lacks the crystal's symmetry. For 107 bulk crystals with that warning, the HSE06 gaps were within 0.1 eV of VASP's. Its effect on the slabs is untested. ", "warnings": ["The joined cell has rearranged, moving an atom of P in Sr₃P₄ by 1.2 Å and an atom of Al in Al by 1.3 Å, and another search could end elsewhere.", "The crystals have begun to react or mix, and the values include that. These atoms have lost at least half of their shortest bonds to their own crystal, and are bonded to the other: 1 P of Sr₃P₄ (from P to Al)."]}, "run_times": ["structure search with the learned potential PET-MAD and D3 (104 atoms): 174 s on 16 vCPUs (AMD EPYC).", "r²SCAN+rVV10 potentials and edges of a bulk crystal in our DFT code (14 atoms): 8 s on 16 vCPUs (AMD EPYC).", "HSE06 band edges of a bulk crystal in our DFT code (14 atoms): 17 s on 16 vCPUs (AMD EPYC).", "r²SCAN+rVV10 relaxation of a slab in our DFT code, 3 runs (48 to 104 atoms): 54 to 154 s each on 16 vCPUs (AMD EPYC, Intel Xeon).", "r²SCAN+rVV10 single point of a slab in our DFT code, 3 runs (48 to 104 atoms): 23 to 175 s each on 16 vCPUs (AMD EPYC)."]}